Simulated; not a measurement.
{"series": "Wet etching of SiF₃–CH₃ by HF₂⁻", "what_changes": "the number of explicit waters", "about": "These values are gathered from the members' own records, and the series may have further members that aren't given here. A pair of members is compared in the methods that have both. The methods disagree on it if two put it in opposite orders, each by more than any stated margin, and it's otherwise too close to tell if one is within that margin. Signs are counted likewise. A percentage is null where the mean size is within the margin. Agreement between methods doesn't show that they're right.", "quantities": [{"quantity": "the free-energy barrier at 25 °C, in kJ/mol, as the largest rise from the separate reactants, their complex or an intermediate", "methods_and_checks": ["Each cluster is a free molecule, whose name gives the bond that breaks after a dash, or as atoms 1 and 2 of its SMILES, and one step's rate isn't a film's etch rate. The functionals' values are def2-TZVPD single points by PySCF 2.15.1, in SMD water unless another continuum is named, on B3LYP-D4's structures, which a learned potential proposed, and with B3LYP-D4's vibrations. Any CCSD(T) is Psi4 1.11's DLPNO, with MP2's correction to the basis limit and ωB97M-V's solvation. The separate reactants are the cluster alone, and the etchant with its waters, each at 1 mol/L but for water, which is pure. Every method's barrier is along the path whose top is the lowest found by ωB97M-V, though it may start from a minimum beside that path, and every method's highest free energy is on that same path, which needn't be the lowest by the other methods. These calculations missed their check against measurements. ωB97M-V's barriers are 13 kJ/mol (17%) off on average for molecules in water, and order 49 of 53 clearly different pairs rightly, but its differences are about as far off as the measured ones are large. Against films' etch rates it's 27 kJ/mol (30%) off for Si, Ge and their compounds, and 44 (54%) too low for metals' oxides. It orders only 24 of 35 clear pairs of films rightly, and wrongly makes nitride faster than silica in dilute HF, and Ge slower than Si in H₂O₂.", {"for": ["no further water molecules", "1 further water molecule"], "about": "The continuum alone hydrates a small ion too weakly, so with few waters the separate reactants lie too high, by tens of kJ/mol where there are none, and the levels above them are too low. The barrier can still be much higher, with so little water to carry a proton or hydrate the group that leaves."}], "members": [{"member": "no further water molecules", "note": "Associative.", "ωB97M-V": 114.1, "PBE0-D3(BJ)": 111.6, "r²SCAN-D4": 98.2, "LC-ωPBE-D3(BJ)": 113.4, "CCSD(T)": 124.2, "ωB97M-V in C-PCM": 117.3}, {"member": "1 further water molecule", "note": "Associative. Its record lists a doubt.", "ωB97M-V": 120.5, "PBE0-D3(BJ)": 131.1, "r²SCAN-D4": 107.5, "LC-ωPBE-D3(BJ)": 132.1, "CCSD(T)": 133.3, "ωB97M-V in C-PCM": 129.0}, {"member": "2 further water molecules", "note": "Associative.", "ωB97M-V": 124.7, "PBE0-D3(BJ)": 132.5, "r²SCAN-D4": 108.1, "LC-ωPBE-D3(BJ)": 136.3, "CCSD(T)": 138.8, "ωB97M-V in C-PCM": 128.6}, {"member": "3 further water molecules", "note": "Associative.", "ωB97M-V": 116.9, "PBE0-D3(BJ)": 123.1, "r²SCAN-D4": 99.0, "LC-ωPBE-D3(BJ)": 127.3, "CCSD(T)": 132.7, "ωB97M-V in C-PCM": 117.6}, {"member": "4 further water molecules", "note": "Associative.", "ωB97M-V": 115.7, "PBE0-D3(BJ)": 121.4, "r²SCAN-D4": 97.4, "LC-ωPBE-D3(BJ)": 125.3, "CCSD(T)": 132.4, "ωB97M-V in C-PCM": 116.6}, {"member": "6 further water molecules", "note": "Associative.", "ωB97M-V": 112.5, "PBE0-D3(BJ)": 115.0, "r²SCAN-D4": 99.2, "LC-ωPBE-D3(BJ)": 116.3, "ωB97M-V in C-PCM": 117.2}], "agreement": {"margin": 4.0, "all methods": {"on_each_member's_sign": {"agree": 6, "disagree": 0}, "on_each_pair's_order": {"agree": 6, "disagree": 0, "too_close_to_tell": 9}}, "PBE0-D3(BJ) against ωB97M-V": {"on_each_member's_sign": {"agree": 6, "disagree": 0}, "on_each_pair's_order": {"agree": 8, "disagree": 0, "too_close_to_tell": 7}, "mean_difference": 5.05, "mean_absolute_difference_as_percent_of_the_mean_size": 5.0, "mean_absolute_difference_in_changes_between_members_as_percent_of_their_mean_size": 100.6}, "r²SCAN-D4 against ωB97M-V": {"on_each_member's_sign": {"agree": 6, "disagree": 0}, "on_each_pair's_order": {"agree": 7, "disagree": 0, "too_close_to_tell": 8}, "mean_difference": -15.8, "mean_absolute_difference_as_percent_of_the_mean_size": 13.5, "mean_absolute_difference_in_changes_between_members_as_percent_of_their_mean_size": 50.4}, "LC-ωPBE-D3(BJ) against ωB97M-V": {"on_each_member's_sign": {"agree": 6, "disagree": 0}, "on_each_pair's_order": {"agree": 9, "disagree": 0, "too_close_to_tell": 6}, "mean_difference": 7.72, "mean_absolute_difference_as_percent_of_the_mean_size": 6.8, "mean_absolute_difference_in_changes_between_members_as_percent_of_their_mean_size": 105.3}, "ωB97M-V in C-PCM against ωB97M-V": {"on_each_member's_sign": {"agree": 6, "disagree": 0}, "on_each_pair's_order": {"agree": 7, "disagree": 0, "too_close_to_tell": 8}, "mean_difference": 3.65, "mean_absolute_difference_as_percent_of_the_mean_size": 3.1, "mean_absolute_difference_in_changes_between_members_as_percent_of_their_mean_size": 62.8}, "CCSD(T) against ωB97M-V": {"on_each_member's_sign": {"agree": 5, "disagree": 0}, "on_each_pair's_order": {"agree": 5, "disagree": 0, "too_close_to_tell": 5}, "mean_difference": 13.9, "mean_absolute_difference_as_percent_of_the_mean_size": 11.7, "mean_absolute_difference_in_changes_between_members_as_percent_of_their_mean_size": 62.3}}}, {"quantity": "the path's highest free energy above the separate reactants at 25 °C, in kJ/mol", "methods_and_checks": ["Each cluster is a free molecule, whose name gives the bond that breaks after a dash, or as atoms 1 and 2 of its SMILES, and one step's rate isn't a film's etch rate. The functionals' values are def2-TZVPD single points by PySCF 2.15.1, in SMD water unless another continuum is named, on B3LYP-D4's structures, which a learned potential proposed, and with B3LYP-D4's vibrations. Any CCSD(T) is Psi4 1.11's DLPNO, with MP2's correction to the basis limit and ωB97M-V's solvation. The separate reactants are the cluster alone, and the etchant with its waters, each at 1 mol/L but for water, which is pure. Every method's barrier is along the path whose top is the lowest found by ωB97M-V, though it may start from a minimum beside that path, and every method's highest free energy is on that same path, which needn't be the lowest by the other methods. These calculations missed their check against measurements. ωB97M-V's barriers are 13 kJ/mol (17%) off on average for molecules in water, and order 49 of 53 clearly different pairs rightly, but its differences are about as far off as the measured ones are large. Against films' etch rates it's 27 kJ/mol (30%) off for Si, Ge and their compounds, and 44 (54%) too low for metals' oxides. It orders only 24 of 35 clear pairs of films rightly, and wrongly makes nitride faster than silica in dilute HF, and Ge slower than Si in H₂O₂.", {"for": ["no further water molecules", "1 further water molecule"], "about": "The continuum alone hydrates a small ion too weakly, so with few waters the separate reactants lie too high, by tens of kJ/mol where there are none, and the levels above them are too low. The barrier can still be much higher, with so little water to carry a proton or hydrate the group that leaves."}], "members": [{"member": "no further water molecules", "ωB97M-V": 104.1, "PBE0-D3(BJ)": 109.9, "r²SCAN-D4": 90.2, "LC-ωPBE-D3(BJ)": 112.5, "CCSD(T)": 112.1, "ωB97M-V in C-PCM": 107.8}, {"member": "1 further water molecule", "ωB97M-V": 120.5, "PBE0-D3(BJ)": 131.1, "r²SCAN-D4": 107.5, "LC-ωPBE-D3(BJ)": 132.1, "CCSD(T)": 133.3, "ωB97M-V in C-PCM": 129.0}, {"member": "2 further water molecules", "ωB97M-V": 124.7, "PBE0-D3(BJ)": 132.5, "r²SCAN-D4": 108.1, "LC-ωPBE-D3(BJ)": 136.3, "CCSD(T)": 138.8, "ωB97M-V in C-PCM": 128.6}, {"member": "3 further water molecules", "ωB97M-V": 116.9, "PBE0-D3(BJ)": 123.1, "r²SCAN-D4": 99.0, "LC-ωPBE-D3(BJ)": 127.3, "CCSD(T)": 132.7, "ωB97M-V in C-PCM": 117.6}, {"member": "4 further water molecules", "ωB97M-V": 115.7, "PBE0-D3(BJ)": 121.4, "r²SCAN-D4": 97.4, "LC-ωPBE-D3(BJ)": 125.3, "CCSD(T)": 132.4, "ωB97M-V in C-PCM": 116.6}, {"member": "6 further water molecules", "ωB97M-V": 112.5, "PBE0-D3(BJ)": 115.0, "r²SCAN-D4": 99.2, "LC-ωPBE-D3(BJ)": 116.3, "ωB97M-V in C-PCM": 117.2}], "agreement": {"margin": 4.0, "all methods": {"on_each_member's_sign": {"agree": 6, "disagree": 0}, "on_each_pair's_order": {"agree": 8, "disagree": 0, "too_close_to_tell": 7}}, "PBE0-D3(BJ) against ωB97M-V": {"on_each_member's_sign": {"agree": 6, "disagree": 0}, "on_each_pair's_order": {"agree": 11, "disagree": 0, "too_close_to_tell": 4}, "mean_difference": 6.43, "mean_absolute_difference_as_percent_of_the_mean_size": 5.6, "mean_absolute_difference_in_changes_between_members_as_percent_of_their_mean_size": 36.8}, "r²SCAN-D4 against ωB97M-V": {"on_each_member's_sign": {"agree": 6, "disagree": 0}, "on_each_pair's_order": {"agree": 10, "disagree": 0, "too_close_to_tell": 5}, "mean_difference": -15.5, "mean_absolute_difference_as_percent_of_the_mean_size": 13.4, "mean_absolute_difference_in_changes_between_members_as_percent_of_their_mean_size": 33.5}, "LC-ωPBE-D3(BJ) against ωB97M-V": {"on_each_member's_sign": {"agree": 6, "disagree": 0}, "on_each_pair's_order": {"agree": 11, "disagree": 0, "too_close_to_tell": 4}, "mean_difference": 9.23, "mean_absolute_difference_as_percent_of_the_mean_size": 8.0, "mean_absolute_difference_in_changes_between_members_as_percent_of_their_mean_size": 38.5}, "ωB97M-V in C-PCM against ωB97M-V": {"on_each_member's_sign": {"agree": 6, "disagree": 0}, "on_each_pair's_order": {"agree": 10, "disagree": 0, "too_close_to_tell": 5}, "mean_difference": 3.73, "mean_absolute_difference_as_percent_of_the_mean_size": 3.2, "mean_absolute_difference_in_changes_between_members_as_percent_of_their_mean_size": 39.5}, "CCSD(T) against ωB97M-V": {"on_each_member's_sign": {"agree": 5, "disagree": 0}, "on_each_pair's_order": {"agree": 7, "disagree": 0, "too_close_to_tell": 3}, "mean_difference": 13.5, "mean_absolute_difference_as_percent_of_the_mean_size": 11.6, "mean_absolute_difference_in_changes_between_members_as_percent_of_their_mean_size": 44.3}}}]}